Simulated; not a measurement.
{"material": "Fd-3m ZnGa₂O₄(111) on P3₁21 BaZnO₂(0001)", "family": "junctions of semiconductors and insulators", "design": {"substrate": "BaZnO2", "film": "ZnGa2O4", "fit": 1}, "method": "One abrupt interface between two stoichiometric slabs in vacuum, at 0 K, with the film strained to the substrate. Indices are on the axes of each space group's standard setting. Each crystal was relaxed beforehand in r²SCAN+rVV10 in VASP. The learned potential PET-MAD ranked its faces and endings, and with D3 chose the arrangement, and but for magnetic metals and some other magnets set the film's thinning and inner displacements and each slab's far face, which DFT holds as they are. r²SCAN+rVV10 in our DFT code (PAW, 480 eV, dipole correction) relaxed up to 6 Å on each side of the interface, and the same atoms of each slab alone, for up to three pairs of endings. The values are those of the pair with the highest work of separation less the cost of its two cuts, which is the potential's less what the bare slabs gain in DFT. Band edges are those of the unstrained bulk crystals in HSE06, plus any spin–orbit shift from r²SCAN in VASP, lined up by the atoms' potentials in each slab's middle, and followed to the interface along any field there.", "check_against_measurements": {"summary": "The valence offsets were compared with published measurements on 103 pairs, whatever face was measured, and the conduction offsets on 40, many of them derived from measured gaps. They were 0.91 and 0.93 eV off (root mean square). Half of the valence offsets were within 0.38 eV, but 19 missed by over 1 eV, and the worst by 3.9 eV. Sorted afterwards, those with a face that is said to be made neutral by a partly filled plane, or with a warning of a field, did no better than predicting no change, and those with a gap of over 6 eV were about 1.2 eV off. The work and the dipole are unchecked. About a fifth of the library was added after this comparison: most of its magnets, ordered alloys and semimetals, every crystal of over 24 atoms, and those with Pr, Nd or a noble gas.", "properties": {"valence offset": {"bar": "missed, with a mean error in a change of 0.92 eV, against a bar of 0.35 and 1.76 for predicting no change", "least_change_taken_as_resolved": "0.95 eV"}, "conduction offset": {"bar": "missed, with a mean error in a change of 0.70 eV, against a bar of 0.35 and 1.42 for predicting no change", "least_change_taken_as_resolved": "0.95 eV"}}}, "known_limit": "Our DFT code often warns that a k-mesh, which is shifted off Γ, lacks the crystal's symmetry. For 107 bulk crystals with that warning, the HSE06 gaps were within 0.1 eV of VASP's. Its effect on the slabs is untested.", "warnings": ["Nothing tests how far the two crystals would react in time, or whether this interface could be grown. Other faces, endings or oxygen contents can give very different values."], "caution": "Some of these results are doubtful; see the notes after them.", "substrate": {"formula": "BaZnO2", "space_group": "P3_121", "lattice_lengths_A": [5.863, 5.863, 6.701], "face": "(0001)", "cells_in_the_ending": 2, "outer_planes_before_relaxing": "O, Zn₂ at 0.8 Å, Ba₂O₂ at 1.8 Å, O₂ at 2.2 Å", "on_the_relaxed_bare_face": "each element's outermost atom lies at a depth of 0.0 Å for O, 0.2 Å for Zn and 0.7 Å for Ba", "hse06_gap_eV": 3.98, "r2scan_rvv10_gap_without_spin_orbit_coupling_eV": 2.82, "spin_orbit_coupling_included": true, "bare_ionisation_energy_eV": 5.79, "bare_electron_affinity_eV": 1.81}, "film": {"formula": "ZnGa2O4", "space_group": "Fd-3m", "lattice_lengths_A": [8.322, 8.322, 8.322], "face": "(111)", "cells_in_the_ending": 2, "outer_planes_before_relaxing": "Ga, Zn₂ at 0.6 Å, O₈ at 1.3 Å, Ga₆ at 2.4 Å", "on_the_relaxed_bare_face": "each element's outermost atom lies at a depth of 0.0 Å for Ga, 0.7 Å for Zn and 0.8 Å for O", "note": "The lattice lengths are the unstrained crystal's, and the bare levels the strained film's.", "hse06_gap_eV": 4.42, "r2scan_rvv10_gap_without_spin_orbit_coupling_eV": 3.2, "spin_orbit_coupling_included": true, "bare_ionisation_energy_eV": 6.4, "bare_electron_affinity_eV": 1.98}, "fit": "2 cells of ZnGa₂O₄(111) on 2 of BaZnO₂(0001), with [1-10] along [11-20], in 59.5 Å² and 184 atoms; the film is strained by −0.4% and −0.4% in the plane and +0.3% along its normal", "values": {"valence_offset_eV": -0.74, "conduction_offset_eV": -0.3, "work_of_separation_J_per_m2": 2.65, "shortest_distance_across_A": 1.78, "interface_dipole_eV": -0.12, "alignment": "staggered (type II), with the lower conduction edge in ZnGa₂O₄ and the higher valence edge in BaZnO₂"}, "standard_errors": {}, "definitions": {"valence_offset_eV": "The film's valence edge less the substrate's.", "conduction_offset_eV": "The film's conduction edge less the substrate's.", "work_of_separation_J_per_m2": "The energy to part the interface into two relaxed slabs, with the film still strained.", "shortest_distance_across_A": "The shortest distance between an atom of the substrate and one of the film.", "interface_dipole_eV": "How far joining raises the film's levels against the substrate's, from where a common vacuum level puts them."}, "search": ["the learned potential PET-MAD, with D3's dispersion, relaxed 48 placings of 3 pairs of endings, and has a work of separation of 2.63 J/m² for this one", "BaZnO₂(0001) is made neutral by a partly filled outer plane, and ends, before relaxing and in 2 cells of its face, in O, Zn₂ at 0.8 Å, Ba₂O₂ at 1.8 Å, O₂ at 2.2 Å", "ZnGa₂O₄(111) is made neutral by a partly filled outer plane, and ends, before relaxing and in 2 cells of its face, in Ga, Zn₂ at 0.6 Å, O₈ at 1.3 Å, Ga₆ at 2.4 Å"], "other_endings": ["in the same DFT with BaZnO₂ ending in Ba₂O, O₂ at 0.6 Å, Zn₂ at 1.4 Å, Ba₂O₂ at 2.4 Å, which ranks 0.20 J/m² behind: valence offset +0.18 eV, conduction offset +0.62 eV, dipole +2.22 eV and work of separation 2.45 J/m², with a bare ionisation energy of 4.36 eV for BaZnO₂ and Ga–O nearest across (its joined cell's furthest atom, of O, moved 0.89 Å; less sure, for states deep in a bare slab's gap)", "in the same DFT with BaZnO₂ ending in BaO₂, Zn₂ at 1.1 Å, Ba₂O₂ at 2.1 Å, O₂ at 2.5 Å, which ranks 0.56 J/m² behind: valence offset +1.28 eV, conduction offset +1.72 eV, dipole +2.34 eV and work of separation 2.01 J/m², with a bare ionisation energy of 5.34 eV for BaZnO₂ and Ga–O nearest across (its joined cell's furthest atom, of O, moved 0.81 Å; less sure, for states deep in a bare slab's gap)"], "bonding": "shortest distance across 1.78 Å (Ga–O, the film's atom first); contacts within 1.17 times their covalent radii and 0.7 Å of both atoms' shortest: Ga–O 3.4 per nm² at 1.78–1.99 Å, Zn–O 3.4 per nm² at 2.05–2.12 Å, O–Zn 5.0 per nm² at 2.07–2.18 Å, Ga–Zn 1.7 per nm² at 2.65 Å, O–Ba 1.7 per nm² at 3.05 Å", "structure": {"cell_A": [[5.863, 0.0, 0.0], [0.0, 10.155, 0.0], [0.0, 0.0, 51.84]], "symbols": "O Ba Ba O O Zn Zn O O Ba Ba O O Zn Zn O O Ba Ba O O Zn Zn O O Ba Ba O O Zn Zn O O Ba Ba O O Zn Zn O O Ba Ba O O Zn Zn O O Ba Ba O O Zn Zn O O Ba Ba O O Zn Zn O O Ba Ba O O Zn Zn O Ga Zn Zn O O O O O O O O Ga Ga Ga Ga Ga Ga O O O O O O O O Zn Zn Ga Ga Zn Zn O O O O O O O O Ga Ga Ga Ga Ga Ga O O O O O O O O Zn Zn Ga Ga Zn Zn O O O O O O O O Ga Ga Ga Ga Ga Ga O O O O O O O O Zn Zn Ga Ga Zn Zn O O O O O O O O Ga Ga Ga Ga Ga Ga O O O O O O O O Zn Zn Ga", "substrate_atoms": 72, "positions_from_the_learned_potential_A": [[0.48, 2.33, 6.73], [1.73, 0.1, 6.89], [5.31, 4.64, 6.65], [3.47, 3.7, 7.72], [0.63, 8.07, 7.26], [4.93, 8.24, 8.19], [1.76, 3.04, 7.98], [3.65, 9.53, 8.57], [0.68, 4.42, 8.88], [4.81, 1.91, 9.02], [1.96, 6.72, 9.1], [1.62, 1.46, 9.3], [4.55, 6.75, 9.41], [2.48, 10.13, 10.15], [5.26, 5.14, 10.19], [1.67, 8.64, 11.03], [4.51, 3.64, 11.12], [4.89, 8.45, 11.41], [1.89, 3.33, 11.27], [3.77, 0.65, 11.54], [0.81, 5.74, 11.57], [4.65, 2.1, 12.42], [1.72, 7.18, 12.42], [3.44, 7.22, 13.26], [0.51, 2.15, 13.26], [2.03, 0.0, 13.54], [4.96, 5.08, 13.54], [3.44, 2.93, 13.82], [0.51, 8.01, 13.82], [4.65, 8.05, 14.66], [1.72, 2.97, 14.66], [3.75, 9.52, 15.5], [0.82, 4.44, 15.5], [4.85, 1.76, 15.77], [1.92, 6.83, 15.77], [1.6, 1.51, 16.05], [4.54, 6.59, 16.05], [2.43, 0.0, 16.89], [5.36, 5.08, 16.89], [1.6, 8.64, 17.73], [4.54, 3.56, 17.73], [4.85, 8.4, 18.01], [1.92, 3.32, 18.01], [3.75, 0.63, 18.29], [0.82, 5.71, 18.29], [4.65, 2.1, 19.12], [1.72, 7.18, 19.12], [3.44, 7.22, 19.96], [0.51, 2.15, 19.96], [2.03, 0.0, 20.24], [4.96, 5.08, 20.24], [3.44, 2.93, 20.52], [0.51, 8.01, 20.52], [4.65, 8.02, 21.32], [1.73, 2.96, 21.41], [3.7, 9.43, 22.22], [0.84, 4.33, 22.4], [4.86, 1.67, 22.47], [1.96, 6.69, 22.44], [1.63, 1.47, 22.75], [4.67, 6.44, 22.56], [2.3, 10.11, 23.68], [5.22, 4.96, 23.68], [1.39, 8.56, 24.27], [4.72, 3.26, 24.49], [4.75, 8.42, 24.43], [2.03, 3.14, 24.83], [3.64, 0.6, 25.01], [5.64, 5.96, 25.4], [4.76, 2.03, 26.0], [1.35, 7.24, 25.71], [2.72, 6.0, 24.88], [0.46, 8.09, 45.19], [0.46, 4.61, 44.48], [3.39, 9.88, 44.44], [2.04, 3.83, 44.15], [0.46, 6.52, 44.3], [4.74, 3.83, 44.16], [4.95, 8.85, 44.32], [3.39, 1.47, 44.11], [1.83, 8.85, 44.32], [0.46, 1.28, 44.02], [3.39, 6.45, 44.01], [1.98, 7.19, 42.98], [0.46, 9.89, 42.95], [4.8, 7.19, 42.97], [4.85, 2.22, 43.16], [3.39, 4.68, 43.17], [1.93, 2.22, 43.16], [0.46, 8.1, 42.12], [3.39, 3.04, 42.02], [4.75, 5.65, 41.84], [0.46, 2.85, 41.88], [2.03, 5.65, 41.84], [1.8, 0.53, 41.84], [3.39, 7.99, 41.86], [4.98, 0.53, 41.84], [0.46, 4.66, 41.21], [3.39, 9.84, 41.17], [0.46, 1.37, 40.64], [3.39, 6.36, 40.61], [0.46, 8.1, 40.03], [3.39, 3.01, 40.09], [2.06, 7.17, 39.36], [0.45, 9.94, 39.36], [4.72, 7.18, 39.36], [4.99, 2.09, 39.36], [3.39, 4.87, 39.36], [1.79, 2.1, 39.36], [0.45, 4.71, 39.25], [3.39, 9.79, 39.25], [1.92, 0.48, 38.2], [0.46, 3.02, 38.21], [4.85, 0.48, 38.21], [4.85, 5.56, 38.2], [3.39, 8.1, 38.21], [1.92, 5.56, 38.21], [0.46, 1.33, 37.16], [3.39, 6.4, 37.16], [4.72, 9.02, 37.05], [0.46, 6.25, 37.06], [2.06, 9.02, 37.06], [1.79, 3.94, 37.05], [3.39, 1.17, 37.06], [4.99, 3.94, 37.06], [0.46, 8.1, 36.39], [3.39, 3.02, 36.39], [0.46, 4.71, 35.8], [3.39, 9.79, 35.8], [0.46, 1.33, 35.2], [3.39, 6.4, 35.2], [2.06, 0.4, 34.54], [0.45, 3.17, 34.53], [4.72, 0.41, 34.53], [4.99, 5.48, 34.54], [3.39, 8.25, 34.53], [1.79, 5.48, 34.53], [0.45, 8.1, 34.43], [3.39, 3.02, 34.43], [1.92, 3.86, 33.38], [0.46, 6.4, 33.39], [4.85, 3.87, 33.39], [4.85, 8.94, 33.38], [3.39, 1.33, 33.39], [1.92, 8.94, 33.39], [0.46, 4.71, 32.34], [3.39, 9.79, 32.34], [4.72, 2.25, 32.23], [0.46, 9.63, 32.24], [2.06, 2.25, 32.24], [1.79, 7.33, 32.23], [3.39, 4.56, 32.24], [4.99, 7.32, 32.24], [0.46, 1.33, 31.55], [3.39, 6.41, 31.63], [0.48, 8.12, 30.98], [3.36, 2.97, 31.0], [0.45, 4.7, 30.41], [3.4, 9.79, 30.37], [2.02, 3.75, 29.71], [0.49, 6.56, 29.76], [4.72, 3.75, 29.78], [5.03, 8.89, 29.65], [3.38, 1.48, 29.73], [1.81, 8.86, 29.68], [0.49, 1.34, 29.58], [3.4, 6.47, 29.66], [1.96, 7.23, 28.62], [0.49, 9.8, 28.41], [4.89, 7.27, 28.63], [4.87, 2.13, 28.65], [3.36, 4.65, 28.71], [1.92, 2.12, 28.43], [0.58, 7.99, 27.46], [3.43, 2.99, 27.49], [4.76, 5.53, 27.76], [0.44, 2.91, 27.28], [2.15, 5.61, 27.5], [1.81, 0.53, 27.43], [3.57, 7.85, 27.17], [4.94, 0.57, 27.46], [0.48, 4.78, 27.03], [3.34, 9.83, 26.83], [3.84, 6.09, 26.26]], "relaxed_positions_A": [[0.48, 2.33, 6.73], [1.73, 0.1, 6.89], [5.31, 4.64, 6.65], [3.47, 3.7, 7.72], [0.63, 8.07, 7.26], [4.93, 8.24, 8.19], [1.76, 3.04, 7.98], [3.65, 9.53, 8.57], [0.68, 4.42, 8.88], [4.81, 1.91, 9.02], [1.96, 6.72, 9.1], [1.62, 1.46, 9.3], [4.55, 6.75, 9.41], [2.48, 10.13, 10.15], [5.26, 5.14, 10.19], [1.67, 8.64, 11.03], [4.51, 3.64, 11.12], [4.89, 8.45, 11.41], [1.89, 3.33, 11.27], [3.77, 0.65, 11.54], [0.81, 5.74, 11.57], [4.65, 2.1, 12.42], [1.72, 7.18, 12.42], [3.44, 7.22, 13.26], [0.51, 2.15, 13.26], [2.03, 0.0, 13.54], [4.96, 5.08, 13.54], [3.44, 2.93, 13.82], [0.51, 8.01, 13.82], [4.65, 8.05, 14.66], [1.72, 2.97, 14.66], [3.75, 9.52, 15.5], [0.82, 4.44, 15.5], [4.85, 1.76, 15.77], [1.92, 6.83, 15.77], [1.6, 1.51, 16.05], [4.54, 6.59, 16.05], [2.43, 0.0, 16.89], [5.36, 5.08, 16.89], [1.6, 8.64, 17.73], [4.54, 3.56, 17.73], [4.85, 8.4, 18.01], [1.92, 3.32, 18.01], [3.75, 0.63, 18.29], [0.82, 5.71, 18.29], [4.65, 2.1, 19.12], [1.72, 7.18, 19.12], [3.44, 7.22, 19.96], [0.51, 2.15, 19.96], [2.03, 0.0, 20.24], [4.96, 5.08, 20.24], [3.44, 2.93, 20.52], [0.51, 8.01, 20.52], [4.65, 8.03, 21.31], [1.72, 2.96, 21.4], [3.71, 9.45, 22.22], [0.83, 4.33, 22.39], [4.85, 1.69, 22.46], [1.97, 6.69, 22.43], [1.63, 1.48, 22.76], [4.67, 6.46, 22.58], [2.31, 10.11, 23.67], [5.22, 4.97, 23.68], [1.43, 8.54, 24.29], [4.72, 3.27, 24.5], [4.78, 8.44, 24.42], [2.04, 3.15, 24.82], [3.65, 0.6, 25.01], [5.63, 5.97, 25.4], [4.78, 2.02, 26.0], [1.36, 7.23, 25.72], [2.7, 5.96, 24.88], [0.45, 8.09, 45.19], [0.45, 4.61, 44.49], [3.38, 9.88, 44.45], [2.03, 3.83, 44.16], [0.45, 6.52, 44.31], [4.73, 3.83, 44.16], [4.94, 8.85, 44.33], [3.38, 1.47, 44.12], [1.82, 8.85, 44.32], [0.45, 1.28, 44.03], [3.38, 6.45, 44.01], [1.97, 7.2, 42.98], [0.45, 9.9, 42.95], [4.79, 7.2, 42.98], [4.84, 2.22, 43.16], [3.38, 4.68, 43.18], [1.92, 2.22, 43.16], [0.45, 8.1, 42.12], [3.38, 3.04, 42.02], [4.74, 5.65, 41.85], [0.45, 2.85, 41.88], [2.03, 5.65, 41.85], [1.79, 0.53, 41.84], [3.38, 7.99, 41.87], [4.97, 0.53, 41.85], [0.45, 4.66, 41.21], [3.38, 9.84, 41.18], [0.45, 1.37, 40.64], [3.38, 6.36, 40.61], [0.45, 8.11, 40.04], [3.38, 3.01, 40.09], [2.05, 7.17, 39.36], [0.45, 9.94, 39.36], [4.71, 7.18, 39.36], [4.98, 2.1, 39.36], [3.38, 4.87, 39.36], [1.78, 2.1, 39.36], [0.45, 4.71, 39.25], [3.38, 9.79, 39.25], [1.91, 0.48, 38.21], [0.45, 3.02, 38.21], [4.85, 0.48, 38.21], [4.85, 5.56, 38.21], [3.38, 8.1, 38.21], [1.91, 5.56, 38.21], [0.45, 1.33, 37.17], [3.38, 6.4, 37.17], [4.71, 9.02, 37.06], [0.45, 6.25, 37.06], [2.05, 9.02, 37.06], [1.78, 3.94, 37.06], [3.38, 1.17, 37.06], [4.98, 3.94, 37.06], [0.45, 8.1, 36.4], [3.38, 3.02, 36.4], [0.45, 4.71, 35.8], [3.38, 9.79, 35.8], [0.45, 1.33, 35.2], [3.38, 6.4, 35.2], [2.05, 0.4, 34.54], [0.45, 3.17, 34.54], [4.71, 0.41, 34.54], [4.98, 5.48, 34.54], [3.38, 8.25, 34.54], [1.78, 5.48, 34.54], [0.45, 8.1, 34.43], [3.38, 3.02, 34.43], [1.91, 3.86, 33.39], [0.45, 6.4, 33.39], [4.85, 3.87, 33.39], [4.85, 8.94, 33.39], [3.38, 1.33, 33.39], [1.91, 8.94, 33.39], [0.45, 4.71, 32.35], [3.38, 9.79, 32.35], [4.71, 2.25, 32.24], [0.45, 9.64, 32.24], [2.05, 2.25, 32.24], [1.78, 7.33, 32.24], [3.38, 4.56, 32.24], [4.98, 7.32, 32.24], [0.45, 1.33, 31.55], [3.38, 6.41, 31.62], [0.47, 8.12, 30.98], [3.35, 2.97, 30.99], [0.44, 4.7, 30.4], [3.39, 9.79, 30.37], [2.01, 3.75, 29.72], [0.47, 6.56, 29.76], [4.71, 3.75, 29.79], [5.02, 8.88, 29.66], [3.37, 1.48, 29.74], [1.81, 8.86, 29.69], [0.48, 1.34, 29.58], [3.39, 6.47, 29.65], [1.95, 7.23, 28.63], [0.48, 9.8, 28.42], [4.89, 7.27, 28.62], [4.86, 2.14, 28.65], [3.35, 4.65, 28.7], [1.92, 2.12, 28.44], [0.56, 7.99, 27.47], [3.42, 2.99, 27.5], [4.75, 5.53, 27.75], [0.43, 2.91, 27.29], [2.13, 5.61, 27.51], [1.81, 0.52, 27.45], [3.56, 7.85, 27.16], [4.93, 0.57, 27.47], [0.47, 4.78, 27.01], [3.33, 9.83, 26.81], [3.84, 6.1, 26.25]], "largest_force_eV_per_A": 0.032}, "notes_on_the_results": {"warnings": ["BaZnO₂'s bare levels, and so the dipole, are those of its partly filled plane, and may be far from a real surface's. So may the line-up, where the crystals hardly bond.", "The slab of ZnGa₂O₄ carries a field, by which its levels are put 0.18 eV lower at the interface than in its middle. The values are less sure for that.", "Alone, the slab of ZnGa₂O₄ has states deep in its gap, as a face that isn't fully reconstructed does. Its bare levels, the dipole and the work may therefore be far from a real surface's, and so may the line-up where the crystals hardly bond.", "The joined cell has rearranged, moving an atom of O in BaZnO₂ by 2.3 Å, and another search could end elsewhere.", "Alone, the slab of BaZnO₂ has rearranged, moving an atom of O by 2.4 Å, much as in the joined cell. Its bare levels are that slab's, and the work is measured against it."]}, "run_times": ["structure search with the learned potential PET-MAD and D3 (184 atoms): 674 s on 16 vCPUs (AMD EPYC).", "r²SCAN+rVV10 potentials and edges of a bulk crystal in our DFT code, 2 runs (12 to 14 atoms): 4 to 10 s each on 16 vCPUs (AMD EPYC, Intel Xeon).", "HSE06 band edges of a bulk crystal in our DFT code, 2 runs (12 to 14 atoms): 13 to 18 s each on 16 vCPUs (AMD EPYC, Intel Xeon).", "r²SCAN+rVV10 relaxation of a slab in our DFT code, 7 runs (72 to 184 atoms): 79 to 1,170 s each on 16 vCPUs (Intel Xeon).", "r²SCAN+rVV10 single point of a slab in our DFT code, 7 runs (72 to 184 atoms): 32 to 377 s each on 16 vCPUs (AMD EPYC, Intel Xeon)."]}